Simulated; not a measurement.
{"material": "P-4m2 InGaSb₂(001) [zincblende (100)] on P3₁21 Te(10-10)", "family": "junctions of semiconductors and insulators", "design": {"substrate": "Te", "film": "InGaSb2", "fit": 1}, "method": "One abrupt interface between two stoichiometric slabs in vacuum, at 0 K, with the film strained to the substrate. Indices are on the axes of each space group's standard setting. Each crystal was relaxed beforehand in r²SCAN+rVV10 in VASP. The learned potential PET-MAD ranked its faces and endings, and with D3 chose the arrangement, and but for magnetic metals and some other magnets set the film's thinning and inner displacements and each slab's far face, which DFT holds as they are. r²SCAN+rVV10 in our DFT code (PAW, 480 eV, dipole correction) relaxed up to 6 Å on each side of the interface, and the same atoms of each slab alone, for up to three pairs of endings. The values are those of the pair with the highest work of separation less the cost of its two cuts, which is the potential's less what the bare slabs gain in DFT. Band edges are those of the unstrained bulk crystals in HSE06, plus any spin–orbit shift from r²SCAN in VASP, lined up by the atoms' potentials in each slab's middle, and followed to the interface along any field there.", "check_against_measurements": {"summary": "The valence offsets were compared with published measurements on 103 pairs, whatever face was measured, and the conduction offsets on 40, many of them derived from measured gaps. They were 0.91 and 0.93 eV off (root mean square). Half of the valence offsets were within 0.38 eV, but 19 missed by over 1 eV, and the worst by 3.9 eV. Sorted afterwards, those with a face that is said to be made neutral by a partly filled plane, or with a warning of a field, did no better than predicting no change, and those with a gap of over 6 eV were about 1.2 eV off. The work and the dipole are unchecked. About a fifth of the library was added after this comparison: most of its magnets, ordered alloys and semimetals, every crystal of over 24 atoms, and those with Pr, Nd or a noble gas.", "properties": {"valence offset": {"bar": "missed, with a mean error in a change of 0.92 eV, against a bar of 0.35 and 1.76 for predicting no change", "least_change_taken_as_resolved": "0.95 eV"}, "conduction offset": {"bar": "missed, with a mean error in a change of 0.70 eV, against a bar of 0.35 and 1.42 for predicting no change", "least_change_taken_as_resolved": "0.95 eV"}}}, "warnings": ["Under this face, InGaSb₂'s ordered cell has planes with unlike shares of In and Ga, where a random alloy's are alike. So its bare levels and the values belong to this ordering and ending, and needn't be the alloy's.", "InGaSb₂ is a small ordered cell, which stands for a crystal whose mixed atoms are usually disordered. Its gap and band edges may differ from a random one's by a few tenths of an eV.", "Nothing tests how far the two crystals would react in time, or whether this interface could be grown. Other faces, endings or oxygen contents can give very different values."], "caution": "Some of these results are doubtful; see the notes after them.", "substrate": {"formula": "Te", "space_group": "P3_121", "lattice_lengths_A": [4.467, 4.467, 5.95], "face": "(10-10)", "cells_in_the_ending": 1, "outer_planes_before_relaxing": "Te, Te at 1.0 Å, Te at 2.1 Å", "hse06_gap_eV": 0.41, "r2scan_rvv10_gap_without_spin_orbit_coupling_eV": 0.34, "spin_orbit_coupling_included": true, "bare_ionisation_energy_eV": 4.7, "bare_electron_affinity_eV": 4.29}, "film": {"formula": "InGaSb2", "space_group": "P-4m2", "lattice_lengths_A": [4.445, 4.445, 6.388], "face": "(001)", "cells_in_the_ending": 2, "outer_planes_before_relaxing": "In, Sb₂ at 1.7 Å", "on_the_relaxed_bare_face": "each element's outermost atom lies at a depth of 0.0 Å for In, 0.3 Å for Sb and 1.8 Å for Ga", "note": "The lattice lengths are the unstrained crystal's, and the bare levels the strained film's.", "hse06_gap_eV": 0.11, "r2scan_rvv10_gap_without_spin_orbit_coupling_eV": 0.06, "spin_orbit_coupling_included": true, "bare_ionisation_energy_eV": 4.14, "bare_electron_affinity_eV": 4.03}, "fit": "8 cells of InGaSb₂(001) on 6 of Te(10-10), with [100] along [1-210], in 159.5 Å² and 236 atoms; the film is strained by +0.5% and +0.4% in the plane and −0.5% along its normal", "values": {"valence_offset_eV": 0.38, "conduction_offset_eV": 0.08, "work_of_separation_J_per_m2": 0.44, "shortest_distance_across_A": 2.86, "interface_dipole_eV": -0.18, "alignment": "between types I and II, as the two conduction edges are nearly level"}, "standard_errors": {"work_of_separation_J_per_m2": 0.05, "valence_offset_eV": 0.05, "conduction_offset_eV": 0.05, "interface_dipole_eV": 0.07, "shortest_distance_across_A": 0.12}, "definitions": {"valence_offset_eV": "The film's valence edge less the substrate's.", "conduction_offset_eV": "The film's conduction edge less the substrate's.", "work_of_separation_J_per_m2": "The energy to part the interface into two relaxed slabs, with the film still strained.", "shortest_distance_across_A": "The shortest distance between an atom of the substrate and one of the film.", "interface_dipole_eV": "How far joining raises the film's levels against the substrate's, from where a common vacuum level puts them.", "standard_errors": "Rough allowances for tied endings, a field in a slab, charge in r²SCAN's bands or a semimetal's gap on the k-mesh. They aren't statistical, and leave out the method's own error."}, "search": ["the learned potential PET-MAD, with D3's dispersion, relaxed 32 placings of 2 pairs of endings, and has a work of separation of 0.45 J/m² for this one", "Te ends, before relaxing and in one cell of its face, in Te, Te at 1.0 Å, Te at 2.1 Å", "InGaSb₂(001) is made neutral by a partly filled outer plane, and ends, before relaxing and in 2 cells of its face, in In, Sb₂ at 1.7 Å", "InGaSb₂'s indices are on its ordered cell's axes, and its (001) is the (100) face of its parent zincblende"], "other_endings": ["in the same DFT with InGaSb₂ ending in Ga, Sb₂ at 1.5 Å, which ranks 0.06 J/m² behind: valence offset +0.27 eV, conduction offset −0.03 eV, dipole −0.05 eV and work of separation 0.34 J/m², with a bare ionisation energy of 4.38 eV for InGaSb₂ and Ga–Te nearest across (its joined cell's furthest atom, of Te, moved 1.11 Å; less sure, for a rearranged bare slab)", "another pair of endings ties with the first, in this ranking or in the potential's alone, so its values could have come first"], "bonding": "shortest distance across 2.86 Å (Sb–Te, the film's atom first); contacts within 1.17 times their covalent radii and 0.7 Å of both atoms' shortest: Sb–Te 1.3 per nm² at 2.86–2.94 Å, In–Te 4.4 per nm² at 2.91–3.12 Å", "structure": {"cell_A": [[8.933, 0.0, 0.0], [0.0, 17.851, 0.0], [0.0, 0.0, 60.48]], "symbols": "Te Te Te Te Te Te Te Te Te Te Te Te Te Te Te Te Te Te Te Te Te Te Te Te Te Te Te Te Te Te Te Te Te Te Te Te Te Te Te Te Te Te Te Te Te Te Te Te Te Te Te Te Te Te Te Te Te Te Te Te Te Te Te Te Te Te Te Te Te Te Te Te Te Te Te Te Te Te Te Te Te Te Te Te Te Te Te Te Te Te Te Te Te Te Te Te Te Te Te Te Te Te Te Te Te Te Te Te In Sb Sb Ga Ga Sb Sb In In Sb Sb Ga Ga Sb Sb In In Sb Sb Ga Ga Sb Sb In In Sb Sb Ga Ga Sb Sb In In Sb Sb Ga Ga Sb Sb In In Sb Sb Ga Ga Sb Sb In In Sb Sb Ga Ga Sb Sb In In Sb Sb Ga Ga Sb Sb In In Sb Sb Ga Ga Sb Sb In In Sb Sb Ga Ga Sb Sb In In Sb Sb Ga Ga Sb Sb In In Sb Sb Ga Ga Sb Sb In In Sb Sb Ga Ga Sb Sb In In Sb Sb Ga Ga Sb Sb In In Sb Sb Ga Ga Sb Sb In In Sb Sb Ga Ga Sb Sb In", "substrate_atoms": 108, "positions_from_the_learned_potential_A": [[2.75, 17.74, 6.95], [1.07, 1.9, 7.86], [2.82, 3.88, 8.98], [0.57, 17.84, 10.87], [3.28, 1.98, 11.89], [0.59, 3.97, 12.91], [2.83, 0.0, 14.73], [1.05, 1.98, 15.75], [2.83, 3.97, 16.78], [0.59, 0.0, 18.6], [3.28, 1.98, 19.62], [0.59, 3.97, 20.65], [2.83, 0.0, 22.46], [1.05, 1.98, 23.49], [2.8, 3.97, 24.53], [0.41, 0.14, 26.33], [3.24, 1.71, 27.54], [0.48, 4.12, 28.43], [2.75, 5.84, 6.95], [1.07, 7.85, 7.86], [2.82, 9.83, 8.98], [0.57, 5.94, 10.87], [3.28, 7.93, 11.89], [0.59, 9.92, 12.91], [2.83, 5.95, 14.73], [1.05, 7.93, 15.75], [2.83, 9.92, 16.78], [0.59, 5.95, 18.6], [3.28, 7.93, 19.62], [0.59, 9.92, 20.65], [2.83, 5.95, 22.46], [1.05, 7.93, 23.49], [2.84, 9.94, 24.56], [0.58, 6.04, 26.27], [3.38, 8.01, 27.32], [0.29, 10.07, 28.43], [2.75, 11.79, 6.95], [1.07, 13.8, 7.86], [2.82, 15.78, 8.98], [0.57, 11.89, 10.87], [3.28, 13.88, 11.89], [0.59, 15.87, 12.91], [2.83, 11.9, 14.73], [1.05, 13.88, 15.75], [2.83, 15.87, 16.78], [0.59, 11.9, 18.6], [3.28, 13.88, 19.62], [0.59, 15.87, 20.65], [2.83, 11.9, 22.46], [1.05, 13.88, 23.49], [2.81, 15.89, 24.53], [0.57, 11.93, 26.33], [3.13, 13.87, 27.42], [0.61, 15.97, 28.34], [7.22, 17.74, 6.95], [5.54, 1.9, 7.86], [7.28, 3.88, 8.98], [5.04, 17.84, 10.87], [7.75, 1.98, 11.89], [5.06, 3.97, 12.91], [7.29, 0.0, 14.73], [5.52, 1.98, 15.75], [7.29, 3.97, 16.78], [5.06, 0.0, 18.6], [7.75, 1.98, 19.62], [5.06, 3.97, 20.65], [7.29, 0.0, 22.46], [5.52, 1.98, 23.49], [7.28, 3.97, 24.52], [5.08, 17.82, 26.38], [7.59, 2.08, 27.44], [5.0, 4.28, 28.39], [7.22, 5.84, 6.95], [5.54, 7.85, 7.86], [7.28, 9.83, 8.98], [5.04, 5.94, 10.87], [7.75, 7.93, 11.89], [5.06, 9.92, 12.91], [7.29, 5.95, 14.73], [5.52, 7.93, 15.75], [7.29, 9.92, 16.78], [5.06, 5.95, 18.6], [7.75, 7.93, 19.62], [5.06, 9.92, 20.65], [7.29, 5.95, 22.46], [5.52, 7.93, 23.49], [7.28, 9.92, 24.52], [5.1, 6.09, 26.27], [7.74, 7.88, 27.32], [5.11, 9.91, 28.64], [7.22, 11.79, 6.95], [5.54, 13.8, 7.86], [7.28, 15.78, 8.98], [5.04, 11.89, 10.87], [7.75, 13.88, 11.89], [5.06, 15.87, 12.91], [7.29, 11.9, 14.73], [5.52, 13.88, 15.75], [7.29, 15.87, 16.78], [5.06, 11.9, 18.6], [7.75, 13.88, 19.62], [5.06, 15.87, 20.65], [7.29, 11.9, 22.46], [5.52, 13.88, 23.49], [7.27, 15.92, 24.53], [5.0, 11.97, 26.53], [7.72, 13.97, 27.38], [4.83, 15.8, 28.52], [6.84, 9.75, 53.53], [4.16, 9.76, 53.37], [0.58, 9.76, 53.37], [4.6, 7.53, 51.84], [0.13, 7.52, 51.83], [2.36, 12.01, 50.32], [2.37, 7.5, 50.31], [6.83, 9.76, 48.63], [2.36, 9.76, 48.63], [4.6, 9.76, 46.93], [0.13, 9.76, 46.93], [4.6, 7.53, 45.45], [0.13, 7.53, 45.45], [2.36, 11.99, 43.97], [2.36, 7.53, 43.97], [6.83, 9.76, 42.27], [2.36, 9.76, 42.27], [4.6, 9.76, 40.57], [0.13, 9.76, 40.57], [4.6, 7.53, 39.09], [0.13, 7.53, 39.09], [2.36, 11.99, 37.61], [2.36, 7.53, 37.61], [6.83, 9.76, 35.91], [2.36, 9.76, 35.91], [4.58, 9.75, 34.2], [0.14, 9.76, 34.21], [4.59, 7.5, 32.66], [0.17, 7.55, 32.67], [2.32, 12.48, 31.22], [2.37, 7.18, 31.14], [2.6, 9.86, 30.34], [6.84, 0.82, 53.53], [4.16, 0.83, 53.37], [0.58, 0.83, 53.37], [4.6, 16.45, 51.84], [0.13, 16.45, 51.83], [2.36, 3.08, 50.32], [2.37, 16.43, 50.31], [6.83, 0.83, 48.63], [2.36, 0.83, 48.63], [4.6, 0.83, 46.93], [0.13, 0.83, 46.93], [4.6, 16.45, 45.45], [0.13, 16.45, 45.45], [2.36, 3.06, 43.97], [2.36, 16.45, 43.97], [6.83, 0.83, 42.27], [2.36, 0.83, 42.27], [4.6, 0.83, 40.57], [0.13, 0.83, 40.57], [4.6, 16.45, 39.09], [0.13, 16.45, 39.09], [2.36, 3.06, 37.61], [2.36, 16.45, 37.61], [6.83, 0.83, 35.91], [2.36, 0.83, 35.91], [4.58, 0.83, 34.25], [0.16, 0.82, 34.26], [4.7, 16.48, 32.73], [0.17, 16.47, 32.72], [2.36, 3.52, 31.34], [2.44, 16.17, 31.23], [2.62, 0.95, 30.32], [2.37, 14.21, 53.53], [8.63, 14.22, 53.37], [5.05, 14.22, 53.37], [0.13, 11.99, 51.84], [4.6, 11.99, 51.83], [6.83, 16.47, 50.32], [6.83, 11.97, 50.31], [2.36, 14.22, 48.63], [6.83, 14.22, 48.63], [0.13, 14.22, 46.93], [4.6, 14.22, 46.93], [0.13, 11.99, 45.45], [4.6, 11.99, 45.45], [6.83, 16.45, 43.97], [6.83, 11.99, 43.97], [2.36, 14.22, 42.27], [6.83, 14.22, 42.27], [0.13, 14.22, 40.57], [4.6, 14.22, 40.57], [0.13, 11.99, 39.09], [4.6, 11.99, 39.09], [6.83, 16.45, 37.61], [6.83, 11.99, 37.61], [2.36, 14.22, 35.91], [6.83, 14.22, 35.91], [0.11, 14.22, 34.2], [4.62, 14.24, 34.23], [0.11, 11.97, 32.68], [4.53, 12.01, 32.72], [6.89, 16.9, 31.22], [6.74, 11.58, 31.21], [6.83, 14.22, 30.3], [2.37, 5.28, 53.53], [8.63, 5.3, 53.37], [5.05, 5.29, 53.37], [0.13, 3.06, 51.84], [4.6, 3.06, 51.83], [6.83, 7.55, 50.32], [6.83, 3.04, 50.31], [2.36, 5.3, 48.63], [6.83, 5.3, 48.63], [0.13, 5.3, 46.93], [4.6, 5.3, 46.93], [0.13, 3.06, 45.45], [4.6, 3.06, 45.45], [6.83, 7.53, 43.97], [6.83, 3.06, 43.97], [2.36, 5.3, 42.27], [6.83, 5.3, 42.27], [0.13, 5.3, 40.57], [4.6, 5.3, 40.57], [0.13, 3.06, 39.09], [4.6, 3.06, 39.09], [6.83, 7.53, 37.61], [6.83, 3.06, 37.61], [2.36, 5.3, 35.91], [6.83, 5.3, 35.91], [0.11, 5.33, 34.23], [4.61, 5.33, 34.24], [0.13, 3.05, 32.79], [4.63, 3.09, 32.79], [6.84, 7.77, 31.16], [6.84, 2.59, 31.36], [7.1, 5.14, 30.18]], "relaxed_positions_A": [[2.75, 17.74, 6.95], [1.07, 1.9, 7.86], [2.82, 3.88, 8.98], [0.57, 17.84, 10.87], [3.28, 1.98, 11.89], [0.59, 3.97, 12.91], [2.83, 0.0, 14.73], [1.05, 1.98, 15.75], [2.83, 3.97, 16.78], [0.59, 0.0, 18.6], [3.28, 1.98, 19.62], [0.59, 3.97, 20.65], [2.83, 0.0, 22.46], [1.05, 1.98, 23.49], [2.84, 3.98, 24.51], [0.54, 0.05, 26.34], [3.21, 1.73, 27.35], [0.44, 4.09, 28.32], [2.75, 5.84, 6.95], [1.07, 7.85, 7.86], [2.82, 9.83, 8.98], [0.57, 5.94, 10.87], [3.28, 7.93, 11.89], [0.59, 9.92, 12.91], [2.83, 5.95, 14.73], [1.05, 7.93, 15.75], [2.83, 9.92, 16.78], [0.59, 5.95, 18.6], [3.28, 7.93, 19.62], [0.59, 9.92, 20.65], [2.83, 5.95, 22.46], [1.05, 7.93, 23.49], [2.93, 9.9, 24.7], [0.5, 5.98, 26.11], [3.3, 8.08, 27.26], [0.57, 9.82, 28.28], [2.75, 11.79, 6.95], [1.07, 13.8, 7.86], [2.82, 15.78, 8.98], [0.57, 11.89, 10.87], [3.28, 13.88, 11.89], [0.59, 15.87, 12.91], [2.83, 11.9, 14.73], [1.05, 13.88, 15.75], [2.83, 15.87, 16.78], [0.59, 11.9, 18.6], [3.28, 13.88, 19.62], [0.59, 15.87, 20.65], [2.83, 11.9, 22.46], [1.05, 13.88, 23.49], [2.82, 15.86, 24.53], [0.64, 11.74, 26.26], [3.15, 13.77, 27.3], [0.55, 15.82, 28.21], [7.22, 17.74, 6.95], [5.54, 1.9, 7.86], [7.28, 3.88, 8.98], [5.04, 17.84, 10.87], [7.75, 1.98, 11.89], [5.06, 3.97, 12.91], [7.29, 0.0, 14.73], [5.52, 1.98, 15.75], [7.29, 3.97, 16.78], [5.06, 0.0, 18.6], [7.75, 1.98, 19.62], [5.06, 3.97, 20.65], [7.29, 0.0, 22.46], [5.52, 1.98, 23.49], [7.31, 3.98, 24.55], [5.11, 17.81, 26.21], [7.62, 2.0, 27.36], [4.83, 4.22, 28.25], [7.22, 5.84, 6.95], [5.54, 7.85, 7.86], [7.28, 9.83, 8.98], [5.04, 5.94, 10.87], [7.75, 7.93, 11.89], [5.06, 9.92, 12.91], [7.29, 5.95, 14.73], [5.52, 7.93, 15.75], [7.29, 9.92, 16.78], [5.06, 5.95, 18.6], [7.75, 7.93, 19.62], [5.06, 9.92, 20.65], [7.29, 5.95, 22.46], [5.52, 7.93, 23.49], [7.31, 9.91, 24.51], [5.01, 6.14, 26.18], [7.63, 7.77, 27.18], [5.9, 9.75, 29.64], [7.22, 11.79, 6.95], [5.54, 13.8, 7.86], [7.28, 15.78, 8.98], [5.04, 11.89, 10.87], [7.75, 13.88, 11.89], [5.06, 15.87, 12.91], [7.29, 11.9, 14.73], [5.52, 13.88, 15.75], [7.29, 15.87, 16.78], [5.06, 11.9, 18.6], [7.75, 13.88, 19.62], [5.06, 15.87, 20.65], [7.29, 11.9, 22.46], [5.52, 13.88, 23.49], [7.26, 15.9, 24.51], [5.02, 11.74, 26.85], [7.56, 13.67, 27.18], [4.73, 15.86, 28.34], [6.79, 9.7, 53.51], [4.11, 9.72, 53.35], [0.53, 9.71, 53.36], [4.55, 7.48, 51.82], [0.09, 7.48, 51.82], [2.32, 11.97, 50.3], [2.32, 7.46, 50.3], [6.78, 9.72, 48.61], [2.31, 9.72, 48.61], [4.55, 9.72, 46.91], [0.08, 9.72, 46.91], [4.55, 7.48, 45.43], [0.08, 7.48, 45.43], [2.31, 11.95, 43.95], [2.31, 7.48, 43.95], [6.78, 9.72, 42.25], [2.31, 9.72, 42.25], [4.55, 9.72, 40.55], [0.08, 9.72, 40.55], [4.55, 7.48, 39.07], [0.08, 7.48, 39.07], [2.31, 11.95, 37.59], [2.31, 7.48, 37.59], [6.78, 9.72, 35.89], [2.31, 9.72, 35.89], [4.52, 9.69, 34.17], [0.1, 9.71, 34.19], [4.38, 7.41, 32.71], [0.28, 7.53, 32.66], [2.36, 12.39, 31.03], [2.32, 7.09, 30.99], [2.95, 9.74, 30.27], [6.79, 0.78, 53.51], [4.11, 0.79, 53.35], [0.53, 0.79, 53.36], [4.55, 16.41, 51.82], [0.09, 16.41, 51.82], [2.32, 3.04, 50.3], [2.32, 16.39, 50.3], [6.78, 0.79, 48.61], [2.31, 0.79, 48.61], [4.55, 0.79, 46.91], [0.08, 0.79, 46.91], [4.55, 16.41, 45.43], [0.08, 16.41, 45.43], [2.31, 3.02, 43.95], [2.31, 16.41, 43.95], [6.78, 0.79, 42.25], [2.31, 0.79, 42.25], [4.55, 0.79, 40.55], [0.08, 0.79, 40.55], [4.55, 16.41, 39.07], [0.08, 16.41, 39.07], [2.31, 3.02, 37.59], [2.31, 16.41, 37.59], [6.78, 0.79, 35.89], [2.31, 0.79, 35.89], [4.53, 0.78, 34.21], [0.11, 0.76, 34.23], [4.67, 16.45, 32.66], [0.16, 16.43, 32.67], [2.32, 3.47, 31.26], [2.4, 16.09, 31.14], [2.55, 0.89, 30.29], [2.32, 14.17, 53.51], [8.58, 14.18, 53.35], [5.0, 14.18, 53.36], [0.08, 11.95, 51.82], [4.55, 11.94, 51.82], [6.78, 16.43, 50.3], [6.78, 11.92, 50.3], [2.31, 14.18, 48.61], [6.78, 14.18, 48.61], [0.08, 14.18, 46.91], [4.55, 14.18, 46.91], [0.08, 11.95, 45.43], [4.55, 11.95, 45.43], [6.78, 16.41, 43.95], [6.78, 11.95, 43.95], [2.31, 14.18, 42.25], [6.78, 14.18, 42.25], [0.08, 14.18, 40.55], [4.55, 14.18, 40.55], [0.08, 11.95, 39.07], [4.55, 11.95, 39.07], [6.78, 16.41, 37.59], [6.78, 11.95, 37.59], [2.31, 14.18, 35.89], [6.78, 14.18, 35.89], [0.06, 14.16, 34.15], [4.56, 14.24, 34.21], [0.29, 11.9, 32.67], [4.36, 12.0, 32.78], [6.88, 16.85, 31.15], [6.71, 11.85, 31.4], [6.86, 14.3, 29.99], [2.32, 5.24, 53.51], [8.58, 5.25, 53.35], [5.0, 5.25, 53.36], [0.08, 3.02, 51.82], [4.55, 3.02, 51.82], [6.78, 7.5, 50.3], [6.78, 3.0, 50.3], [2.31, 5.25, 48.61], [6.78, 5.25, 48.61], [0.08, 5.25, 46.91], [4.55, 5.25, 46.91], [0.08, 3.02, 45.43], [4.55, 3.02, 45.43], [6.78, 7.48, 43.95], [6.78, 3.02, 43.95], [2.31, 5.25, 42.25], [6.78, 5.25, 42.25], [0.08, 5.25, 40.55], [4.55, 5.25, 40.55], [0.08, 3.02, 39.07], [4.55, 3.02, 39.07], [6.78, 7.48, 37.59], [6.78, 3.02, 37.59], [2.31, 5.25, 35.89], [6.78, 5.25, 35.89], [0.06, 5.29, 34.18], [4.55, 5.24, 34.23], [0.12, 3.0, 32.77], [4.59, 3.03, 32.74], [6.74, 7.51, 31.34], [6.83, 2.56, 31.34], [7.02, 5.0, 30.0]], "largest_force_eV_per_A": 0.039}, "notes_on_the_results": {"warnings": ["InGaSb₂'s bare levels, and so the dipole, are those of its partly filled plane, and may be far from a real surface's. So may the line-up, where the crystals hardly bond.", "r²SCAN inverts InGaSb₂'s bands, at least with spin–orbit coupling, so its shifts are those of its p and s levels at Γ, which were told apart once beforehand. Its edges are less sure for that.", "The joined cell has rearranged, moving an atom of Te in Te by 1.5 Å, and another search could end elsewhere.", "Alone, the slab of InGaSb₂ has rearranged, moving an atom of In by 1.3 Å. Its bare levels are that slab's, and the work is measured against it."]}, "run_times": ["structure search with the learned potential PET-MAD and D3 (236 atoms): 626 s on 16 vCPUs (AMD EPYC).", "r²SCAN+rVV10 potentials and edges of a bulk crystal in our DFT code, 2 runs (3 to 4 atoms): 4 s each on 16 vCPUs (AMD EPYC).", "HSE06 band edges of a bulk crystal in our DFT code, 2 runs (3 to 4 atoms): 6 to 7 s each on 16 vCPUs (AMD EPYC).", "r²SCAN+rVV10 relaxation of a slab in our DFT code, 2 runs (236 atoms): 938 to 2,479 s each on 60 vCPUs (AMD EPYC, Intel Xeon).", "r²SCAN+rVV10 single point of a slab in our DFT code, 2 runs (236 atoms): 474 to 521 s each on 60 vCPUs (AMD EPYC).", "r²SCAN+rVV10 relaxation of a slab in our DFT code, 3 runs (108 to 128 atoms): 182 to 577 s each on 16 vCPUs (AMD EPYC, Intel Xeon).", "r²SCAN+rVV10 single point of a slab in our DFT code, 3 runs (108 to 128 atoms): 156 to 245 s each on 16 vCPUs (AMD EPYC).", "r²SCAN+rVV10 relaxation of a slab in our DFT code, with no result as it stopped with an error, 4 runs: 369 to 543 s each on 16 vCPUs (AMD EPYC)."]}